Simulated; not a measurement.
{"material": "P6₃/mmc La(0001) on P-3m1 MgBr₂(0001)", "family": "metals on semiconductors and insulators", "design": {"substrate": "MgBr2", "film": "La", "fit": 1}, "method": "One abrupt interface between two stoichiometric slabs in vacuum, at 0 K, with the film strained to the substrate. Indices are on the axes of each space group's standard setting. Each crystal was relaxed beforehand in r²SCAN+rVV10 in VASP. The learned potential PET-MAD ranked its faces and endings, and with D3 chose the arrangement, and but for magnetic metals and some other magnets set the film's thinning and inner displacements and each slab's far face, which DFT holds as they are. r²SCAN+rVV10 in our DFT code (PAW, 480 eV, dipole correction) relaxed up to 6 Å on each side of the interface, and the same atoms of each slab alone, for up to three pairs of endings. The values are those of the pair with the highest work of separation less the cost of its two cuts, which is the potential's less what the bare slabs gain in DFT. Band edges are those of the unstrained bulk crystals in HSE06, plus any spin–orbit shift from r²SCAN in VASP, lined up by the atoms' potentials in each slab's middle, and followed to the interface along any field there.", "check_against_measurements": {"summary": "The barriers were compared with published measurements on 249 pairs, whatever face was measured and with a pair's two barriers related by its measured gap, and were 0.45 eV off for electrons and 0.53 for holes (root mean square), with the largest misses on wide gaps. Their differences between two substrates under one metal beat predicting none, though for electrons only narrowly without the gaps of over 5 eV, but those between two metals on one substrate didn't: they were 0.44 eV off against 0.38, though 70% of those measured at 0.2 eV or more had the right sign. The works were compared with those of 62 pairs, mostly from liquid drops on ceramics or glass and then raised by 28% (the median by which the solid metals' calculated surface energies exceed their liquids' measured surface tensions), and were 0.76 J/m² too high on average, most of all on nitrides, SiC and diamond, and their differences were worse than predicting none (1.04 against 0.54 J/m²). The dipole is unchecked. Where two metals' barriers were calculated to differ by 0.65 eV or more, the measured difference was typically a third of that, so a ranking of metals is the calculation's, and may not hold in real contacts. The 25 electron barriers that were calculated at 0.6 eV or less, with 1.5 eV or more for holes, were 0.5 eV too low on average. About a fifth of the library was added after this comparison: most of its magnets, ordered alloys and semimetals, every crystal of over 24 atoms, and those with Pr, Nd or a noble gas. Eleven electron barriers with those metals, seven of them Cr's, were then 0.77 eV off, or 0.43 without Cr on BN, which was 2.2 eV too low. Three more were stopped unfinished.", "properties": {"electron barrier": {"bar": "missed, with an error in a change of substrate of 0.63 eV, against a bar of 0.40 and 1.31 for predicting no change", "least_change_taken_as_resolved": "0.65 eV"}, "hole barrier": {"bar": "missed, with an error in a change of substrate of 0.80 eV, against a bar of 0.40 and 1.71 for predicting no change", "least_change_taken_as_resolved": "0.8 eV"}}, "failed": {"a barrier's change between two metals on one substrate": "an error of 0.44 eV, against a bar of 0.40 and 0.38 for predicting no change", "work of separation": "an error in a change of 1.04 J/m², against a bar of 0.45 and 0.54 for predicting no change"}}, "known_limit": "Against measurements of liquid metals on crystals with a gap, this method's works of separation did worse than predicting no change. They are those of ideal, clean faces, and can be many times the measured ones, above all on diamond, SiC and nitrides.", "warnings": ["Nothing tests how far the two crystals would react in time, or whether this interface could be grown. Other faces, endings or oxygen contents can give very different values."], "caution": "Some of these results are doubtful; see the notes after them.", "substrate": {"formula": "MgBr2", "space_group": "P-3m1", "lattice_lengths_A": [3.824, 3.824, 6.25], "face": "(0001)", "cells_in_the_ending": 1, "outer_planes_before_relaxing": "Br, Mg at 1.5 Å, Br at 3.0 Å", "on_the_relaxed_bare_face": "each element's outermost atom lies at a depth of 0.0 Å for Br and 1.5 Å for Mg", "hse06_gap_eV": 5.46, "r2scan_rvv10_gap_without_spin_orbit_coupling_eV": 5.14, "spin_orbit_coupling_included": true, "bare_ionisation_energy_eV": 7.86, "bare_electron_affinity_eV": 2.4}, "film": {"formula": "La", "space_group": "P6_3/mmc", "lattice_lengths_A": [3.75, 3.75, 11.956], "face": "(0001)", "cells_in_the_ending": 1, "outer_planes_before_relaxing": "La, La at 3.0 Å", "note": "The lattice lengths are the unstrained crystal's, and the bare levels the strained film's.", "bare_work_function_eV": 3.35}, "fit": "1 cell of La(0001) on 1 of MgBr₂(0001), with [2-1-10] along [11-20], in 12.7 Å² and 13 atoms; the film is strained by +2.0% and +2.0% in the plane and −1.9% along its normal", "values": {"electron_barrier_eV": 0.01, "hole_barrier_eV": 5.45, "work_of_separation_J_per_m2": 0.26, "shortest_distance_across_A": 3.52, "interface_dipole_eV": 0.93}, "standard_errors": {"electron_barrier_eV": 0.2, "hole_barrier_eV": 0.2, "interface_dipole_eV": 0.2}, "definitions": {"electron_barrier_eV": "The substrate's conduction edge less the Fermi level.", "hole_barrier_eV": "The Fermi level less the substrate's valence edge.", "work_of_separation_J_per_m2": "The energy to part the interface into two relaxed slabs, with the film still strained.", "shortest_distance_across_A": "The shortest distance between an atom of the substrate and one of the film.", "interface_dipole_eV": "How far joining raises the film's levels against the substrate's, from where a common vacuum level puts them.", "standard_errors": "Rough allowances for tied endings, a field in a slab, charge in r²SCAN's bands or a semimetal's gap on the k-mesh. They aren't statistical, and leave out the method's own error."}, "search": ["the learned potential PET-MAD, with D3's dispersion, relaxed 32 placings, and has a work of separation of 0.55 J/m² for this one", "MgBr₂ ends, before relaxing and in one cell of its face, in Br, Mg at 1.5 Å, Br at 3.0 Å", "La ends, before relaxing and in one cell of its face, in La, La at 3.0 Å"], "other_endings": [], "bonding": "shortest distance across 3.52 Å (La–Br, the film's atom first); contacts within 1.17 times their covalent radii and 0.7 Å of both atoms' shortest: La–Br 7.9 per nm² at 3.52 Å", "structure": {"cell_A": [[3.824, 0.0, 0.0], [-1.912, 3.311, 0.0], [0.0, 0.0, 40.32]], "symbols": "Br Mg Br Br Mg Br Br Mg Br La La La La", "substrate_atoms": 9, "positions_from_the_learned_potential_A": [[1.91, 1.1, 6.6], [0.0, 0.0, 8.1], [0.0, 2.21, 9.6], [1.91, 1.1, 12.86], [0.0, 0.0, 14.35], [-0.0, 2.21, 15.85], [1.88, 1.11, 19.01], [3.79, 0.0, 20.43], [-0.02, 2.21, 21.98], [1.94, 0.91, 33.72], [0.04, 2.01, 31.0], [1.48, 2.94, 27.92], [0.16, 2.28, 25.24]], "relaxed_positions_A": [[1.91, 1.1, 6.6], [0.0, 0.0, 8.1], [0.0, 2.21, 9.6], [1.91, 1.1, 12.86], [0.0, 0.0, 14.35], [0.0, 2.21, 15.85], [1.95, 1.12, 19.09], [3.86, 0.01, 20.59], [0.04, 2.22, 22.11], [1.77, 1.11, 34.23], [-0.13, 2.21, 31.5], [1.74, 3.36, 28.47], [0.01, 2.19, 25.63]], "largest_force_eV_per_A": 0.06}, "notes_on_the_results": {"warnings": ["The Fermi level has reached r²SCAN's own conduction band, whose carriers hold it back, so the barriers are less sure. The edges are read just behind the relaxed atoms."]}, "run_times": ["structure search with the learned potential PET-MAD and D3 (13 atoms): 74 s on 16 vCPUs (AMD EPYC).", "r²SCAN+rVV10 potentials and edges of a bulk crystal in our DFT code (3 atoms): 4 s on 16 vCPUs (AMD EPYC).", "HSE06 band edges of a bulk crystal in our DFT code (3 atoms): 5 s on 16 vCPUs (AMD EPYC).", "r²SCAN+rVV10 relaxation of a slab in our DFT code, 2 runs (4 to 13 atoms): 22 to 346 s each on 16 vCPUs (AMD EPYC, Intel Xeon).", "r²SCAN+rVV10 single point of a slab in our DFT code, 2 runs (4 to 13 atoms): 14 to 72 s each on 16 vCPUs (AMD EPYC).", "r²SCAN+rVV10 relaxation of a slab in our DFT code (9 atoms): 12 s on 16 vCPUs (AMD EPYC).", "r²SCAN+rVV10 single point of a slab in our DFT code (9 atoms): 13 s on 16 vCPUs (AMD EPYC)."]}